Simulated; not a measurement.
{"subject": "a clean grain boundary", "material": "NiAl (CsCl type)", "boundary": "Σ9 (552)/(-1-12)[1-10] asymmetric tilt boundary", "method": "Plane-wave PAW DFT in our DFT code, at 0 K, without vibrations or spin–orbit coupling. The cell is a periodic bicrystal of 134 atoms, with two equivalent boundaries about 13 Å apart. r²SCAN relaxed its atoms (to 0.01 eV/Å, from a shaken start in place of the program's test for saddles) and its third vector, with the other two held at r²SCAN's bulk lattice. The boundary's energy is the bicrystal's excess over the perfect crystal, on the same k-points in the plane. The work of separation is the energy to part one boundary into two faces in 2 times its repeat, so it has no plastic work and no larger reconstruction. The faces are as the cut leaves them, and may keep part of the boundary. They may also be rough, or rebuild within that repeat as they relax. r²SCAN relaxed the faces on a coarser mesh, and their energy is on one as fine as the bicrystal's. The values in PBEsol and RPBE are single points on r²SCAN's structures, scaled evenly to each method's own bulk volume. The bicrystal's mesh has 64 k-points, a Gaussian smearing of 0.15 eV is extrapolated to none, and the smooth cutoff's middle is 480 eV in r²SCAN, 450 eV in PBEsol and 450 eV in RPBE. The search for lower electronic states was on for these energies.", "search": "Potentials only proposed the structures. 3,620 trials, many with annealing, varied the grains' slide and the boundary's number of atoms, in one coincidence cell alone, at the crystal's own composition. Most ran on the learned potential NEP89, and the learned potential PET-MAD ranked the best. The first two searches, which were independent, ended on the same energy. r²SCAN relaxed 3 candidates, and this is the lowest that ended soundly, or the simplest within 0.003 J/m² plus 0.7% of it. The cut is the weakest that the potential found in 771 trials, in the boundary's own repeat and a larger one. It tried flat and wavy cuts, and others from annealing which side each atom goes to, on a fitted count of broken bonds.", "lab_check": "Our energies of conducting compounds' boundaries have no lab check, as we found no usable measurement.", "our_tests": "These are of samples from all our crystals. Of 62 boundaries searched again, about three times as long and from other seeds, 4 fell by 3 to 5% in energy and no other by over 1%. In 30, grains 1.7 times as thick changed the energy by 1.3% on average (at most 6.5%), and the excess volume by 0.03 Å (10% of its mean). Relaxing 13 again, with no symmetry and the program's own tolerances and test for saddles, left 12 within 0.5%, while one grain of the other transformed. On six, VASP's r²SCAN was within 3% of our DFT code's in the work of separation, and in the energy within 4%, or 0.003 J/m² for a twin of 0.02.", "doubts": ["Its work of separation is an upper bound, as a larger repeat or a further search may find a weaker cut.", "Some of these results are doubtful; see the notes after them."], "geometry": {"disorientation_deg": 38.9, "lower_grain's_directions": {"x": "[1-10]", "y": "[11-5]"}, "r²SCAN_lattice_constants_A": [2.864, 2.864, 2.864], "in_series": ["the misorientation of the (114) twin, on other planes through [1-10], at 54.7° (the plane's inclination to (114))"]}, "boundary_energy_J_m2": {"r²SCAN": 1.248, "PBEsol": 1.16, "RPBE": 1.027}, "work_of_separation_J_m2": {"r²SCAN": 3.22, "PBEsol": 3.39, "RPBE": 2.62}, "agreement": "The methods agree on the sign of the boundary's energy, and span 18% of r²SCAN's value. The methods agree on the sign of the work of separation, and span 24% of r²SCAN's value.", "r²SCAN_plain_faces": {"about": "r²SCAN relaxed the perfect crystal's slab, 14 Å thick or more and in its smallest repeat, at the flat cut on this plane that the potential found weakest. Where the grains' planes differ, it's the mean of their two slabs. The work to those faces is the work of that cleaving less the boundary's energy.", "work_of_cleaving_the_perfect_crystal_J_m2": 4.24, "work_of_separation_to_those_faces_J_m2": 2.99}, "r²SCAN_form": {"about": "A bond joins unlike atoms within 3.1 Å, so any between like atoms go uncounted. An atom is disturbed if its nearest shells, of twelve or more atoms, lie, as a root mean square, over a tenth of the shortest bond from their places in either grain. A hole's radius is the distance from its middle to the nearest nucleus. Counts are for one boundary.", "excess_volume_A3_per_A2": 0.35, "repeat_in_coincidence_cells": 1, "repeat's_area_A2": 60.3, "the_boundary's_plane_is": "no mirror or glide plane", "disturbed_atoms_per_nm2": 43.1, "net_bonds_missing_per_nm2": 14.9, "bonds_cut_in_separation_per_nm2": 28.2, "shortest_distances_A": {"bicrystal": {"Al–Al": 2.53, "Al–Ni": 2.23, "Ni–Ni": 2.38}, "bulk": {"Al–Al": 2.86, "Al–Ni": 2.48, "Ni–Ni": 2.86}}, "roomiest_hole's_radius_A": {"bicrystal": 2.01, "bulk": 1.6}}, "r²SCAN_sites": {"about": "The 12 most disturbed of the boundary's unlike sites, and then the bulk's.", "columns": ["element", "height_over_the_boundary_A", "in_each_repeat", "bonds", "shortest_bond_A", "mean_bond_A", "voronoi_volume_A3"], "rows": [["Ni", 0.81, 1, 7, 2.39, 2.51, 12.5], ["Al", 0.37, 1, 8, 2.47, 2.59, 13.8], ["Ni", -0.33, 1, 7, 2.3, 2.42, 11.5], ["Ni", 0.0, 1, 6, 2.28, 2.48, 11.4], ["Ni", -0.64, 1, 8, 2.4, 2.7, 13.3], ["Al", -0.8, 1, 8, 2.42, 2.56, 13.7], ["Al", 0.97, 1, 8, 2.41, 2.57, 12.6], ["Ni", -1.06, 1, 7, 2.23, 2.45, 11.4], ["Al", -0.34, 1, 8, 2.43, 2.6, 13.6], ["Al", -1.44, 1, 9, 2.44, 2.65, 13.0], ["Al", 1.14, 1, 6, 2.23, 2.37, 11.9], ["Al", -0.45, 1, 6, 2.4, 2.45, 13.9], ["Ni", "bulk", null, 8, 2.48, 2.48, 11.7], ["Al", "bulk", null, 8, 2.48, 2.48, 11.7]]}, "r²SCAN_other_forms": [{"repeat_in_coincidence_cells": 1, "boundary_energy_J_m2": 1.262, "excess_volume_A3_per_A2": 0.42}, {"repeat_in_coincidence_cells": 1, "boundary_energy_J_m2": 1.282, "excess_volume_A3_per_A2": 0.38}], "r²SCAN_structure": {"about": "The relaxed bicrystal, in Cartesian Å. One boundary lies at z = 13.41, and the other at about 1.", "cell": [[4.05, 0.0, 0.0], [0.0, 14.881, 0.0], [-2.025, -5.985, 26.818]], "atoms": ["Al 2.02 4.71 0.02", "Al 2.02 9.63 0.19", "Ni 2.02 7.09 0.27", "Ni 2.02 2.34 0.36", "Al 2.02 -0.09 0.80", "Ni 0.00 8.53 1.16", "Ni 0.00 13.47 1.49", "Al 0.00 5.96 1.50", "Al 2.02 12.10 1.62", "Ni 0.00 10.82 1.80", "Al 0.00 3.01 1.96", "Ni 2.02 4.31 2.22", "Al 2.02 8.88 2.61", "Ni 2.02 1.78 2.75", "Al 0.00 0.44 2.91", "Ni 2.02 13.96 3.25", "Ni 0.00 7.55 3.33", "Al 2.02 6.26 3.54", "Al 0.00 12.48 3.64", "Ni 0.00 4.87 3.82", "Ni 2.02 11.08 3.93", "Al 0.00 9.72 4.33", "Al 2.02 3.57 4.42", "Ni 0.00 2.24 4.54", "Ni 2.02 8.25 4.96", "Al 2.02 0.87 4.99", "Ni 0.00 -0.51 5.25", "Al 0.00 6.77 5.51", "Al 2.02 13.01 5.58", "Ni 0.00 11.63 5.94", "Ni 2.02 5.43 5.95", "Al 0.00 4.08 6.26", "Al 2.02 10.27 6.32", "Ni 2.02 2.71 6.69", "Ni 0.00 8.90 6.71", "Al 0.00 1.36 6.95", "Al 2.02 7.44 7.29", "Ni 2.02 0.00 7.29", "Al 0.00 -1.36 7.62", "Ni 0.00 5.98 7.87", "Ni 2.02 12.17 7.88", "Al 2.02 4.61 8.25", "Al 0.00 10.81 8.31", "Ni 2.02 9.45 8.62", "Ni 0.00 3.25 8.63", "Al 2.02 1.87 9.00", "Al 0.00 8.11 9.06", "Ni 0.00 0.51 9.32", "Al 2.02 -0.87 9.58", "Ni 2.02 6.63 9.61", "Ni 0.00 -2.24 10.04", "Al 2.02 11.31 10.15", "Al 0.00 5.16 10.24", "Ni 2.02 3.80 10.64", "Ni 0.00 10.01 10.75", "Al 0.00 2.40 10.93", "Al 2.02 8.62 11.03", "Ni 0.00 7.33 11.24", "Ni 2.02 0.92 11.32", "Al 0.00 -0.44 11.66", "Ni 2.02 -1.78 11.82", "Al 2.02 6.00 11.96", "Ni 2.02 10.57 12.35", "Al 0.00 11.87 12.61", "Ni 0.00 4.06 12.77", "Al 2.02 2.78 12.96", "Al 0.00 8.92 13.07", "Ni 0.00 1.41 13.08", "Ni 0.00 6.35 13.41", "Al 2.02 0.09 13.78", "Ni 2.02 -2.34 14.22", "Ni 2.02 7.79 14.30", "Al 2.02 5.25 14.38", "Al 2.02 10.17 14.55", "Ni 0.00 -0.43 15.17", "Al 0.00 2.08 15.28", "Al 0.00 -2.97 15.45", "Ni 0.00 4.55 15.49", "Ni 0.00 9.34 15.59", "Al 0.00 6.98 15.61", "Al 2.02 -1.31 16.43", "Ni 2.02 1.12 16.46", "Al 2.02 3.61 16.56", "Ni 2.02 11.12 16.67", "Ni 2.02 6.08 16.71", "Al 2.02 8.56 16.74", "Al 0.00 0.32 17.59", "Ni 0.00 2.80 17.62", "Ni 0.00 -2.13 17.74", "Al 0.00 5.27 17.84", "Al 0.00 10.26 17.85", "Ni 0.00 7.76 17.90", "Ni 2.02 -0.51 18.80", "Al 2.02 1.97 18.82", "Al 2.02 -2.97 18.94", "Ni 2.02 4.45 18.96", "Ni 2.02 9.45 19.03", "Al 2.02 6.95 19.06", "Ni 0.00 1.14 19.95", "Al 0.00 -1.33 20.04", "Al 0.00 3.61 20.07", "Ni 0.00 -3.82 20.17", "Ni 0.00 6.11 20.18", "Al 0.00 8.59 20.22", "Al 2.02 0.31 21.17", "Ni 2.02 2.78 21.21", "Ni 2.02 -2.17 21.22", "Al 2.02 5.29 21.32", "Al 2.02 -4.66 21.35", "Ni 2.02 7.76 21.44", "Al 0.00 1.95 22.33", "Ni 0.00 -0.56 22.36", "Ni 0.00 4.45 22.43", "Al 0.00 -3.02 22.45", "Al 0.00 6.92 22.56", "Ni 0.00 9.40 22.58", "Ni 2.02 1.14 23.49", "Al 2.02 -1.36 23.54", "Al 2.02 3.62 23.55", "Ni 2.02 -3.86 23.65", "Ni 2.02 6.10 23.76", "Al 2.02 8.58 23.79", "Al 0.00 0.33 24.65", "Ni 0.00 2.81 24.67", "Ni 0.00 -2.22 24.72", "Al 0.00 5.28 24.83", "Ni 0.00 7.77 24.93", "Al 0.00 -4.68 24.96", "Al 2.02 1.91 25.78", "Ni 2.02 -0.44 25.80", "Ni 2.02 4.35 25.90", "Al 2.02 -3.01 25.94", "Al 2.02 6.82 26.11", "Ni 2.02 -5.55 26.22"]}, "notes_on_the_results": {"doubts": ["The grains are distorted even in their middles (an atom's neighbours lie up to 0.21 Å from their places), so the two boundaries interact. ", "Its other forms may differ from it only in their grains' thickness."]}, "run_times": ["search for the boundary's low forms, on the learned potential NEP89 (in LAMMPS) and the learned potential PET-MAD, 4 runs: 1,299 to 1,859 s each on 16 vCPUs (AMD EPYC).", "r²SCAN relaxation of the bulk, in our DFT code (2 atoms): 13 s on 16 vCPUs (AMD EPYC).", "r²SCAN relaxation of one form of the boundary, with single points of it and of the perfect crystal, in our DFT code, 3 runs (132 to 134 atoms): 289 to 397 s each on 32 vCPUs (AMD EPYC, Intel Xeon).", "r²SCAN single points of the bicrystal and the perfect crystal, in our DFT code, 3 runs (132 to 134 atoms): 1,734 to 2,618 s each on 32 vCPUs (AMD EPYC).", "search for the weakest cut, on the learned potential PET-MAD, 2 runs (134 to 268 atoms): 132 to 193 s each on 16 vCPUs (AMD EPYC, Intel Xeon).", "r²SCAN relaxation and single point of the cleaved cell, in our DFT code, 2 runs (134 atoms): 807 to 1,124 s each on 32 vCPUs (Intel Xeon).", "search for the weakest cut, by annealing on broken bonds and then on the learned potential PET-MAD, 2 runs (134 to 268 atoms): 209 to 311 s each on 16 vCPUs (AMD EPYC, Intel Xeon).", "r²SCAN relaxation and single point of the cleaved cell, in our DFT code, 3 runs (24 to 268 atoms): 18 to 136 s each on one H100.", "PBEsol relaxation of the bulk, in our DFT code (2 atoms): 12 s on 16 vCPUs (AMD EPYC).", "PBEsol single points of the bicrystal and the perfect crystal, in our DFT code (134 atoms): 705 s on 32 vCPUs (AMD EPYC).", "PBEsol single point of the cleaved cell, in our DFT code (268 atoms): 44 s on one H100.", "RPBE relaxation of the bulk, in our DFT code (2 atoms): 17 s on 16 vCPUs (AMD EPYC).", "RPBE single points of the bicrystal and the perfect crystal, in our DFT code (134 atoms): 1,239 s on 32 vCPUs (AMD EPYC).", "RPBE single point of the cleaved cell, in our DFT code (268 atoms): 56 s on one H100.", "search for the perfect crystal's weakest flat cut, on the learned potential PET-MAD (72 atoms): 25 s on 8 vCPUs (AMD EPYC)."]}